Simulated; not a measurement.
{"formula": "MgCu2P4", "space_group": "Fddd", "property": "elastic stiffness", "method": {"name": "r²SCAN, from the stresses under strains of about 1% with the atoms relaxed, at 0 K", "program": "dft", "known_error": "In our tests of r²SCAN on semiconductors and insulators without moments, the bulk modulus was typically 6% from the measured one (167 crystals), and the shear modulus 4%, mostly too high (57)."}, "notes": ["The constants are the independent ones, in Voigt's notation, with x along a and y in the plane of a and b.", "The first three moduli are a polycrystal's, as Hill's means of Reuss's and Voigt's bounds, and they give the sound speeds and the Debye temperature. The hydrostatic bulk modulus is a single crystal's, in the limit of zero pressure. The minimum conductivity is Cahill's estimate of what vibrations alone would carry in the same solid fully disordered, at high temperature, and isn't the crystal's.", "An elastically stable crystal can still have unstable vibrations."], "caution": "The crystal's structure or ground state is in some doubt; see the notes after the results.", "structure": {"origin_choice": 2, "cell": {"a": 4.511, "b": 10.222, "c": 20.12}, "sites": [["Mg", "8a", 0.125, 0.125, 0.125], ["Cu", "16g", 0.125, 0.125, 0.4972], ["P", "32h", 0.0159, 0.2876, 0.5761]], "relaxed_in": "r²SCAN", "starting_structure": "a guess, made by putting other elements into another crystal's structure, and relaxing or resizing it with learned potentials"}, "values": {"bulk_modulus_GPa": 91.5, "shear_modulus_GPa": 44.6, "young_modulus_GPa": 115, "poisson_ratio": 0.29, "elastically_stable": true, "elastic_constants_GPa": {"C11": 126, "C12": 68.8, "C13": 57.0, "C22": 151, "C23": 66.0, "C33": 170, "C44": 64.9, "C55": 31.8, "C66": 49.2}, "density_g_per_cm3": 3.94, "hydrostatic_bulk_modulus_GPa": 90.9, "bulk_modulus_bounds_GPa": [90.9, 92.2], "shear_modulus_bounds_GPa": [43.0, 46.2], "universal_anisotropy_index": 0.39, "bulk_over_shear_modulus": 2.05, "young_moduli_along_x_y_z_GPa": [89.4, 105, 133], "linear_compressibilities_along_x_y_z_per_TPa": [4.88, 3.07, 3.05], "longitudinal_sound_speed_km_per_s": 6.19, "transverse_sound_speed_km_per_s": 3.36, "mean_sound_speed_km_per_s": 3.75, "debye_temperature_K": 438, "minimum_lattice_thermal_conductivity_W_per_m_K": 1.1}, "ground_state": {"method": "r²SCAN", "program": "dft", "energy_above_hull_meV_per_atom": 70, "magnetic_order": "none"}, "notes_on_the_results": {"notes": ["The remaining notes are on the crystal's structure and ground state.", "In r²SCAN, a gap as narrow as this crystal's is often half the real one, or less."]}, "run_times": {"this_property": ["r²SCAN relaxation in a fixed cell for the elastic constants, 7 runs (14 atoms, 240 k-points): from 23 s (2 steps) to 47 s (5 steps) on 16 vCPUs (Intel Xeon), summing to 4.5 min.", "r²SCAN single point for the elastic constants (14 atoms, 240 k-points): 36 s on 4 vCPUs (Intel Xeon).", "Together these used 74 vCPU-minutes."]}}